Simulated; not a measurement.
{"formula": "Sr2LuRhO6", "space_group": "P2_1/c", "property": "Bader charges", "method": {"name": "r²SCAN, with Bader's analysis of the density", "program": "our DFT code", "known_error": "In our tests on over 100 crystals, our DFT code's and VASP's mean charges of an element differed by 0.01 e in the median, and by about 0.3 e at most, in perchlorates, where our DFT code's match a calculation with all the electrons."}, "notes": ["A Bader charge is not an oxidation state: in a salt it's usually smaller, and in an alloy it also counts how the atoms share the space.", "Our own script averages the atoms' charges, and gives any maximum of the density on a bond between two like atoms of a non-metal or metalloid to those atoms.", "Electrons between the atoms, as in an electride, count as an atom's unless the density has a maximum there.", "The remaining notes are on the crystal's structure and ground state.", "Without a U, r²SCAN can turn an insulating oxide or halide with moments into a metal.", "r²SCAN can give a metal moments that are too large, or that the real one lacks, and can choose the wrong order."], "caution": "The crystal's structure or ground state is in some doubt; see the notes after the results.", "structure": {"cell": {"a": 5.728, "b": 5.726, "c": 9.887, "beta": 125.11}, "sites": [["Sr", "4e", 0.2563, 0.0269, 0.751], ["Lu", "2a", 0, 0, 0], ["Rh", "2d", 0.5, 0, 0.5], ["O", "4e", 0.2002, 0.0106, 0.2629], ["O", "4e", 0.2651, 0.7073, 0.0326], ["O", "4e", 0.3279, 0.2306, 0.0333]], "relaxed_in": "r²SCAN", "starting_structure": "a guess, made by putting other elements into another crystal's structure, and relaxing or resizing it with learned potentials"}, "values": {"mean_charges_e": {"Sr": 1.63, "Lu": 2.16, "Rh": 1.85, "O": -1.21}, "mean_basin_volumes_Å3": {"Sr": 16.3, "Lu": 11.1, "Rh": 10.0, "O": 13.2}}, "ground_state": {"method": "r²SCAN", "program": "our DFT code", "energy_above_hull_meV_per_atom": 0, "magnetic_order": "ferromagnetic"}, "notes_on_the_results": {"notes": ["The remaining notes are on the crystal's structure and ground state.", "The ground state leaves out spin–orbit coupling, which is strong on Rh, and can change or remove the moments, and with them the order and any gap."]}, "run_times": {"this_property": ["Our DFT code, r²SCAN single point with Bader charges (20 atoms, 400 k-points, spin-polarised): 2.0 min on 16 vCPUs (Intel Xeon)."]}}